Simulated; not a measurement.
{"material": "P6₃/mmc AgAlO₂(10-10) on Ibam Ba₂ZnAs₂(110)", "family": "junctions of semiconductors and insulators", "design": {"substrate": "Ba2ZnAs2", "film": "AgAlO2", "fit": 1}, "method": "One abrupt interface between two stoichiometric slabs in vacuum, at 0 K, with the film strained to the substrate. Indices are on the axes of each space group's standard setting. Each crystal was relaxed beforehand in r²SCAN+rVV10 in VASP. The learned potential PET-MAD ranked its faces and endings, and with D3 chose the arrangement, and but for magnetic metals and some other magnets set the film's thinning and inner displacements and each slab's far face, which DFT holds as they are. r²SCAN+rVV10 in our DFT code (PAW, 480 eV, dipole correction) relaxed up to 6 Å on each side of the interface, and the same atoms of each slab alone, for up to three pairs of endings. The values are those of the pair with the highest work of separation less the cost of its two cuts, which is the potential's less what the bare slabs gain in DFT. Band edges are those of the unstrained bulk crystals in HSE06, plus any spin–orbit shift from r²SCAN in VASP, lined up by the atoms' potentials in each slab's middle, and followed to the interface along any field there.", "check_against_measurements": {"summary": "The valence offsets were compared with published measurements on 103 pairs, whatever face was measured, and the conduction offsets on 40, many of them derived from measured gaps. They were 0.91 and 0.93 eV off (root mean square). Half of the valence offsets were within 0.38 eV, but 19 missed by over 1 eV, and the worst by 3.9 eV. Sorted afterwards, those with a face that is said to be made neutral by a partly filled plane, or with a warning of a field, did no better than predicting no change, and those with a gap of over 6 eV were about 1.2 eV off. The work and the dipole are unchecked. About a fifth of the library was added after this comparison: most of its magnets, ordered alloys and semimetals, every crystal of over 24 atoms, and those with Pr, Nd or a noble gas.", "properties": {"valence offset": {"bar": "missed, with a mean error in a change of 0.92 eV, against a bar of 0.35 and 1.76 for predicting no change", "least_change_taken_as_resolved": "0.95 eV"}, "conduction offset": {"bar": "missed, with a mean error in a change of 0.70 eV, against a bar of 0.35 and 1.42 for predicting no change", "least_change_taken_as_resolved": "0.95 eV"}}}, "known_limit": "Our DFT code often warns that a k-mesh, which is shifted off Γ, lacks the crystal's symmetry. For 107 bulk crystals with that warning, the HSE06 gaps were within 0.1 eV of VASP's. Its effect on the slabs is untested.", "warnings": ["Nothing tests how far the two crystals would react in time, or whether this interface could be grown. Other faces, endings or oxygen contents can give very different values."], "caution": "Some of these results are doubtful; see the notes after them.", "substrate": {"formula": "Ba2ZnAs2", "space_group": "Ibam", "lattice_lengths_A": [6.881, 13.437, 6.543], "face": "(110)", "cells_in_the_ending": 1, "outer_planes_before_relaxing": "Ba, As at 0.8 Å, Ba at 1.7 Å, As at 2.1 Å", "on_the_relaxed_bare_face": "each element's outermost atom lies at a depth of 0.0 Å for Ba, 0.7 Å for As and 2.6 Å for Zn", "hse06_gap_eV": 1.12, "r2scan_rvv10_gap_without_spin_orbit_coupling_eV": 0.87, "spin_orbit_coupling_included": true, "bare_ionisation_energy_eV": 2.54, "bare_electron_affinity_eV": 1.42}, "film": {"formula": "AgAlO2", "space_group": "P6_3/mmc", "lattice_lengths_A": [2.869, 2.869, 12.224], "face": "(10-10)", "cells_in_the_ending": 1, "outer_planes_before_relaxing": "AgO₂, Al₂ at 0.8 Å, AgO₂ at 1.7 Å, AgO₂ at 2.5 Å", "on_the_relaxed_bare_face": "each element's outermost atom lies at a depth of 0.0 Å for Ag, 0.2 Å for O and 1.1 Å for Al", "note": "The lattice lengths are the unstrained crystal's, and the bare levels the strained film's.", "hse06_gap_eV": 2.88, "r2scan_rvv10_gap_without_spin_orbit_coupling_eV": 1.92, "spin_orbit_coupling_included": true, "bare_ionisation_energy_eV": 6.69, "bare_electron_affinity_eV": 3.81}, "fit": "3 cells of AgAlO₂(10-10) on 2 of Ba₂ZnAs₂(110), with [1-210] along [1-11], in 98.8 Å² and 272 atoms; the film is strained by −1.3% and −4.9% in the plane and +1.7% along its normal", "values": {"valence_offset_eV": -2.8, "conduction_offset_eV": -1.04, "work_of_separation_J_per_m2": 0.72, "shortest_distance_across_A": 2.5, "interface_dipole_eV": 1.35, "alignment": "staggered (type II), with the lower conduction edge in AgAlO₂ and the higher valence edge in Ba₂ZnAs₂"}, "standard_errors": {"valence_offset_eV": 0.2, "conduction_offset_eV": 0.2, "interface_dipole_eV": 0.2}, "definitions": {"valence_offset_eV": "The film's valence edge less the substrate's.", "conduction_offset_eV": "The film's conduction edge less the substrate's.", "work_of_separation_J_per_m2": "The energy to part the interface into two relaxed slabs, with the film still strained.", "shortest_distance_across_A": "The shortest distance between an atom of the substrate and one of the film.", "interface_dipole_eV": "How far joining raises the film's levels against the substrate's, from where a common vacuum level puts them.", "standard_errors": "Rough allowances for tied endings, a field in a slab, charge in r²SCAN's bands or a semimetal's gap on the k-mesh. They aren't statistical, and leave out the method's own error."}, "search": ["the learned potential PET-MAD, with D3's dispersion, relaxed 32 placings, and has a work of separation of 0.78 J/m² for this one", "Ba₂ZnAs₂ ends, before relaxing and in one cell of its face, in Ba, As at 0.8 Å, Ba at 1.7 Å, As at 2.1 Å", "AgAlO₂ ends, before relaxing and in one cell of its face, in AgO₂, Al₂ at 0.8 Å, AgO₂ at 1.7 Å, AgO₂ at 2.5 Å"], "other_endings": [], "bonding": "shortest distance across 2.50 Å (Ag–As, the film's atom first); contacts within 1.17 times their covalent radii and 0.7 Å of both atoms' shortest: Ag–As 1.0 per nm² at 2.50 Å, O–Ba 4.0 per nm² at 2.66–2.78 Å, Al–Ba 2.0 per nm² at 3.32 Å, Ag–Ba 1.0 per nm² at 3.85 Å", "structure": {"cell_A": [[3.271, 7.548, 0.0], [-9.814, 7.548, 0.0], [0.0, 0.0, 60.48]], "symbols": "Ba As Ba As Zn Zn As Ba As Ba Ba As Ba As Zn Zn As Ba As Ba Ba As Ba As Zn Zn As Ba As Ba Ba As Ba As Zn Zn As Ba As Ba Ba As Ba As Zn Zn As Ba As Ba Ba As Ba As Zn Zn As Ba As Ba Ba As Ba As Zn Zn As Ba As Ba Ba As Ba As Zn Zn As Ba As Ba Ag O O Al Al Ag O O Ag O O Al Al Ag O O Ag O O Al Al Ag O O Ag O O Al Al Ag O O Ag O O Al Al Ag O O Ag O O Al Al Ag O O Ag O O Al Al Ag O O Ag O O Al Al Ag O O Ag O O Al Al Ag O O Ag O O Al Al Ag O O Ag O O Al Al Ag O O Ag O O Al Al Ag O O Ag O O Al Al Ag O O Ag O O Al Al Ag O O Ag O O Al Al Ag O O Ag O O Al Al Ag O O Ag O O Al Al Ag O O Ag O O Al Al Ag O O Ag O O Al Al Ag O O Ag O O Al Al Ag O O Ag O O Al Al Ag O O Ag O O Al Al Ag O O Ag O O Al Al Ag O O Ag O O Al Al Ag O O", "substrate_atoms": 80, "positions_from_the_learned_potential_A": [[-0.0, 1.23, 7.51], [-6.54, 8.78, 8.18], [-6.55, 11.95, 9.05], [-0.0, 3.68, 9.48], [-8.13, 9.37, 10.1], [-4.97, 9.37, 10.1], [-6.54, 15.0, 10.56], [-0.0, 6.68, 10.93], [-6.55, 10.07, 11.95], [-0.0, 2.57, 12.75], [-6.54, 13.11, 13.44], [-0.0, 5.62, 14.26], [-6.54, 8.89, 15.14], [0.0, 0.64, 15.58], [-1.64, 6.27, 16.16], [1.64, 6.27, 16.16], [-6.54, 11.9, 16.73], [0.0, 3.65, 17.17], [0.0, 6.93, 18.05], [-6.54, 14.53, 18.87], [-6.54, 9.98, 19.56], [-0.0, 2.48, 20.39], [-0.0, 5.76, 21.26], [-6.54, 12.6, 21.71], [-4.91, 10.68, 22.28], [-8.18, 10.68, 22.28], [-6.54, 8.77, 22.85], [0.0, 0.52, 23.29], [0.0, 3.79, 24.17], [-6.54, 11.39, 25.0], [0.0, 6.84, 25.69], [-6.54, 14.43, 26.46], [-0.01, 2.67, 27.57], [-6.55, 9.49, 27.81], [-4.92, 7.53, 28.31], [-8.21, 7.56, 28.35], [-0.01, 5.69, 28.89], [-6.49, 12.52, 29.5], [-0.01, 0.58, 30.21], [-6.54, 8.13, 31.04], [-3.28, 8.77, 7.51], [-0.0, 8.78, 8.18], [-3.27, 4.4, 9.05], [-3.28, 11.23, 9.48], [-1.58, 9.37, 10.1], [-1.69, 1.82, 10.1], [-3.27, 7.46, 10.56], [-6.55, 6.68, 10.93], [-3.27, 2.52, 11.95], [-3.27, 10.12, 12.75], [-3.27, 5.56, 13.44], [-6.54, 5.62, 14.26], [-0.0, 8.89, 15.14], [-3.27, 8.19, 15.58], [-4.91, 13.82, 16.16], [-4.91, 6.27, 16.16], [-3.27, 4.35, 16.73], [-3.27, 11.2, 17.17], [-6.54, 6.93, 18.05], [-3.27, 6.98, 18.87], [0.0, 9.98, 19.56], [-3.27, 10.03, 20.39], [-6.54, 5.76, 21.26], [-3.27, 5.05, 21.71], [-1.64, 3.14, 22.28], [-1.64, 10.68, 22.28], [-0.0, 8.77, 22.85], [-3.27, 8.06, 23.29], [-3.27, 11.34, 24.17], [-3.27, 3.84, 25.0], [-6.54, 6.84, 25.69], [-3.27, 6.92, 26.46], [-3.26, 10.24, 27.5], [-0.01, 9.5, 27.84], [1.66, 7.55, 28.36], [-1.62, 7.53, 28.31], [-6.51, 5.69, 28.9], [-3.21, 4.99, 29.66], [-3.29, 8.22, 30.09], [-0.07, 8.21, 31.04], [0.36, 1.9, 52.97], [-1.53, 2.78, 52.77], [-7.57, 8.56, 52.77], [-1.66, 4.33, 51.88], [-6.35, 9.52, 51.89], [-2.92, 9.44, 51.2], [-1.04, 8.55, 51.17], [-4.79, 10.34, 51.17], [0.9, 3.15, 50.31], [-0.96, 4.03, 50.19], [-7.06, 9.82, 50.19], [-2.39, 3.16, 49.4], [-6.71, 8.18, 49.4], [-3.46, 8.18, 48.61], [-1.61, 7.31, 48.57], [-5.31, 9.07, 48.57], [0.35, 1.9, 47.74], [-1.51, 2.78, 47.72], [-7.59, 8.56, 47.72], [-1.83, 4.41, 46.88], [-6.19, 9.45, 46.88], [-2.92, 9.44, 46.05], [-1.06, 8.56, 46.04], [-4.78, 10.33, 46.04], [0.9, 3.15, 45.19], [-0.96, 4.04, 45.2], [-7.05, 9.82, 45.2], [-2.37, 3.16, 44.36], [-6.73, 8.19, 44.36], [-3.46, 8.18, 43.52], [-1.6, 7.3, 43.51], [-5.32, 9.08, 43.51], [0.35, 1.89, 42.66], [-1.51, 2.78, 42.67], [-7.6, 8.56, 42.67], [-1.83, 4.41, 41.83], [-6.19, 9.45, 41.83], [-2.92, 9.44, 41.0], [-1.06, 8.56, 40.98], [-4.78, 10.33, 40.99], [0.9, 3.15, 40.14], [-0.96, 4.04, 40.14], [-7.05, 9.82, 40.14], [-2.37, 3.16, 39.3], [-6.73, 8.19, 39.3], [-3.46, 8.18, 38.46], [-1.59, 7.3, 38.44], [-5.32, 9.07, 38.46], [0.36, 1.89, 37.57], [-1.49, 2.79, 37.59], [-7.6, 8.55, 37.61], [-1.81, 4.42, 36.78], [-6.2, 9.45, 36.81], [-2.91, 9.43, 35.87], [-1.06, 8.57, 35.96], [-4.76, 10.31, 35.96], [0.91, 3.15, 34.99], [-0.96, 4.04, 34.93], [-7.04, 9.81, 35.1], [-2.5, 3.23, 34.27], [-6.6, 8.13, 34.37], [-3.38, 8.1, 32.61], [-1.25, 7.21, 33.25], [-5.55, 9.12, 33.3], [1.45, 4.41, 52.97], [-0.44, 5.3, 52.77], [-6.48, 11.07, 52.77], [-0.57, 6.85, 51.88], [-5.26, 12.04, 51.89], [-5.1, 4.41, 51.2], [-3.22, 3.52, 51.17], [-3.7, 12.85, 51.17], [1.99, 5.67, 50.31], [0.13, 6.55, 50.19], [-5.96, 12.34, 50.19], [-1.3, 5.68, 49.4], [-5.62, 10.7, 49.4], [-2.37, 10.7, 48.61], [-0.52, 9.82, 48.57], [-4.22, 11.58, 48.57], [1.45, 4.41, 47.74], [-0.42, 5.3, 47.72], [-6.5, 11.08, 47.72], [-0.74, 6.93, 46.88], [-5.1, 11.96, 46.88], [-5.1, 4.41, 46.05], [-3.24, 3.53, 46.04], [-3.69, 12.85, 46.04], [1.99, 5.67, 45.19], [0.13, 6.56, 45.2], [-5.96, 12.34, 45.2], [-1.28, 5.67, 44.36], [-5.64, 10.71, 44.36], [-2.37, 10.7, 43.52], [-0.51, 9.82, 43.51], [-4.23, 11.59, 43.51], [1.44, 4.41, 42.66], [-0.42, 5.3, 42.67], [-6.51, 11.08, 42.67], [-0.74, 6.93, 41.83], [-5.1, 11.96, 41.83], [-5.1, 4.41, 41.0], [-3.24, 3.53, 40.98], [-3.69, 12.85, 40.99], [1.99, 5.67, 40.14], [0.13, 6.56, 40.14], [-5.96, 12.34, 40.14], [-1.28, 5.67, 39.3], [-5.64, 10.71, 39.3], [-2.37, 10.7, 38.46], [-0.5, 9.82, 38.44], [-4.23, 11.59, 38.45], [1.45, 4.41, 37.58], [-0.41, 5.28, 37.6], [-6.51, 11.08, 37.6], [-0.7, 6.91, 36.8], [-5.1, 11.95, 36.79], [-5.09, 4.4, 35.91], [-3.23, 3.53, 35.94], [-3.66, 12.83, 35.97], [2.02, 5.65, 35.0], [0.16, 6.54, 35.11], [-5.93, 12.31, 34.97], [-1.37, 5.73, 34.26], [-5.49, 10.62, 34.29], [-2.34, 10.62, 33.19], [-0.36, 9.74, 33.29], [-4.23, 11.56, 33.39], [2.54, 6.93, 52.97], [0.65, 7.82, 52.77], [-5.39, 13.59, 52.77], [0.52, 9.37, 51.88], [-7.44, 7.01, 51.89], [-4.01, 6.93, 51.2], [-2.13, 6.04, 51.17], [-5.88, 7.82, 51.17], [-0.19, 0.64, 50.31], [1.22, 9.06, 50.19], [-8.15, 7.31, 50.19], [-0.21, 8.19, 49.4], [-4.53, 13.22, 49.4], [-4.55, 5.67, 48.61], [-2.7, 4.79, 48.57], [-6.4, 6.55, 48.57], [2.54, 6.93, 47.74], [0.67, 7.81, 47.72], [-5.41, 13.59, 47.72], [0.35, 9.45, 46.88], [-7.28, 6.93, 46.88], [-4.01, 6.92, 46.05], [-2.15, 6.05, 46.04], [-5.87, 7.82, 46.04], [-0.19, 0.63, 45.19], [1.22, 9.07, 45.2], [-8.14, 7.31, 45.2], [-0.19, 8.19, 44.36], [-4.55, 13.22, 44.36], [-4.56, 5.67, 43.52], [-2.69, 4.79, 43.51], [-6.41, 6.56, 43.51], [2.53, 6.92, 42.66], [0.68, 7.81, 42.67], [-5.42, 13.6, 42.67], [0.35, 9.45, 41.83], [-7.28, 6.93, 41.83], [-4.01, 6.92, 41.0], [-2.15, 6.05, 40.98], [-5.87, 7.82, 40.99], [-0.19, 0.63, 40.14], [1.22, 9.07, 40.14], [-8.14, 7.31, 40.14], [-0.19, 8.19, 39.3], [-4.55, 13.22, 39.3], [-4.55, 5.67, 38.47], [-2.69, 4.79, 38.44], [-6.42, 6.55, 38.46], [2.54, 6.93, 37.58], [0.69, 7.82, 37.61], [-5.42, 13.59, 37.59], [0.38, 9.45, 36.8], [-7.28, 6.92, 36.8], [-3.98, 6.92, 35.88], [-2.13, 6.05, 35.92], [-5.84, 7.79, 35.99], [-0.17, 0.63, 34.96], [1.23, 9.09, 35.02], [-8.11, 7.27, 35.02], [-0.26, 8.22, 34.36], [-4.38, 13.13, 34.29], [-4.57, 5.69, 33.21], [-2.65, 4.79, 33.33], [-6.49, 6.61, 33.33]], "relaxed_positions_A": [[-0.0, 1.23, 7.51], [-6.54, 8.78, 8.18], [-6.55, 11.95, 9.05], [-0.0, 3.68, 9.48], [-8.13, 9.37, 10.1], [-4.97, 9.37, 10.1], [-6.54, 15.0, 10.56], [-0.0, 6.68, 10.93], [-6.55, 10.07, 11.95], [0.0, 2.57, 12.75], [-6.54, 13.11, 13.44], [0.0, 5.62, 14.26], [-6.54, 8.89, 15.14], [0.0, 0.64, 15.58], [-1.64, 6.27, 16.16], [1.64, 6.27, 16.16], [-6.54, 11.9, 16.73], [0.0, 3.65, 17.17], [0.0, 6.93, 18.05], [-6.54, 14.53, 18.87], [-6.54, 9.98, 19.56], [0.0, 2.48, 20.39], [0.0, 5.76, 21.26], [-6.54, 12.6, 21.71], [-4.91, 10.68, 22.28], [-8.18, 10.68, 22.28], [-6.54, 8.77, 22.85], [0.0, 0.52, 23.29], [0.0, 3.79, 24.17], [-6.54, 11.39, 25.0], [0.0, 6.84, 25.69], [-6.53, 14.41, 26.53], [0.01, 2.65, 27.55], [-6.55, 9.48, 27.83], [-4.94, 7.52, 28.33], [-8.18, 7.52, 28.4], [0.01, 5.65, 28.96], [-6.5, 12.49, 29.5], [-0.0, 0.58, 30.31], [-6.53, 8.17, 31.04], [-3.28, 8.77, 7.51], [-0.0, 8.78, 8.18], [-3.27, 4.4, 9.05], [-3.28, 11.23, 9.48], [-1.58, 9.37, 10.1], [-1.69, 1.82, 10.1], [-3.27, 7.46, 10.56], [-6.55, 6.68, 10.93], [-3.27, 2.52, 11.95], [-3.27, 10.12, 12.75], [-3.27, 5.56, 13.44], [-6.54, 5.62, 14.26], [0.0, 8.89, 15.14], [-3.27, 8.19, 15.58], [-4.91, 13.82, 16.16], [-4.91, 6.27, 16.16], [-3.27, 4.35, 16.73], [-3.27, 11.2, 17.17], [-6.54, 6.93, 18.05], [-3.27, 6.98, 18.87], [0.0, 9.98, 19.56], [-3.27, 10.03, 20.39], [-6.54, 5.76, 21.26], [-3.27, 5.05, 21.71], [-1.64, 3.14, 22.28], [-1.64, 10.68, 22.28], [0.0, 8.77, 22.85], [-3.27, 8.06, 23.29], [-3.27, 11.34, 24.17], [-3.27, 3.84, 25.0], [-6.54, 6.84, 25.69], [-3.26, 6.9, 26.52], [-3.25, 10.23, 27.46], [0.01, 9.5, 27.87], [1.66, 7.52, 28.41], [-1.59, 7.51, 28.34], [-6.49, 5.64, 28.98], [-3.21, 4.97, 29.64], [-3.28, 8.29, 30.1], [-0.04, 8.22, 31.03], [0.36, 1.9, 52.96], [-1.53, 2.79, 52.75], [-7.57, 8.56, 52.76], [-1.66, 4.34, 51.87], [-6.35, 9.53, 51.87], [-2.92, 9.45, 51.18], [-1.04, 8.56, 51.15], [-4.79, 10.34, 51.15], [0.9, 3.16, 50.29], [-0.96, 4.04, 50.17], [-7.05, 9.83, 50.17], [-2.39, 3.16, 49.38], [-6.71, 8.19, 49.38], [-3.46, 8.19, 48.6], [-1.61, 7.31, 48.55], [-5.31, 9.07, 48.56], [0.36, 1.9, 47.73], [-1.51, 2.79, 47.7], [-7.59, 8.57, 47.71], [-1.83, 4.42, 46.87], [-6.19, 9.45, 46.87], [-2.92, 9.44, 46.04], [-1.06, 8.57, 46.03], [-4.77, 10.34, 46.03], [0.9, 3.15, 45.18], [-0.96, 4.04, 45.18], [-7.05, 9.83, 45.18], [-2.37, 3.16, 44.34], [-6.73, 8.19, 44.34], [-3.46, 8.19, 43.51], [-1.6, 7.31, 43.5], [-5.32, 9.08, 43.5], [0.35, 1.9, 42.65], [-1.5, 2.79, 42.66], [-7.6, 8.57, 42.66], [-1.83, 4.42, 41.81], [-6.19, 9.45, 41.81], [-2.92, 9.44, 40.98], [-1.06, 8.57, 40.97], [-4.77, 10.34, 40.97], [0.9, 3.15, 40.12], [-0.96, 4.04, 40.13], [-7.05, 9.83, 40.13], [-2.37, 3.16, 39.29], [-6.73, 8.19, 39.29], [-3.46, 8.19, 38.41], [-1.6, 7.31, 38.44], [-5.32, 9.08, 38.45], [0.36, 1.9, 37.53], [-1.49, 2.79, 37.58], [-7.61, 8.56, 37.61], [-1.81, 4.42, 36.76], [-6.2, 9.46, 36.79], [-2.92, 9.44, 35.78], [-1.06, 8.57, 35.96], [-4.77, 10.32, 35.95], [0.9, 3.16, 34.95], [-0.96, 4.05, 34.97], [-7.06, 9.83, 35.11], [-2.51, 3.24, 34.26], [-6.62, 8.14, 34.36], [-3.38, 8.1, 32.59], [-1.26, 7.21, 33.26], [-5.57, 9.14, 33.31], [1.45, 4.42, 52.96], [-0.44, 5.3, 52.75], [-6.48, 11.08, 52.76], [-0.57, 6.85, 51.87], [-5.26, 12.04, 51.87], [-5.1, 4.41, 51.18], [-3.22, 3.52, 51.15], [-3.7, 12.86, 51.15], [1.99, 5.67, 50.29], [0.14, 6.55, 50.17], [-5.96, 12.34, 50.17], [-1.3, 5.68, 49.38], [-5.62, 10.7, 49.38], [-2.37, 10.7, 48.6], [-0.52, 9.83, 48.55], [-4.22, 11.59, 48.56], [1.45, 4.42, 47.73], [-0.42, 5.3, 47.7], [-6.5, 11.08, 47.71], [-0.74, 6.93, 46.87], [-5.1, 11.97, 46.87], [-5.1, 4.41, 46.04], [-3.24, 3.53, 46.03], [-3.68, 12.85, 46.03], [1.99, 5.67, 45.18], [0.13, 6.56, 45.18], [-5.96, 12.34, 45.18], [-1.28, 5.68, 44.34], [-5.64, 10.71, 44.34], [-2.37, 10.7, 43.51], [-0.51, 9.82, 43.5], [-4.23, 11.6, 43.5], [1.44, 4.41, 42.65], [-0.41, 5.3, 42.66], [-6.51, 11.08, 42.66], [-0.74, 6.93, 41.81], [-5.1, 11.97, 41.81], [-5.1, 4.41, 40.98], [-3.24, 3.53, 40.97], [-3.68, 12.85, 40.97], [1.99, 5.67, 40.12], [0.13, 6.56, 40.13], [-5.96, 12.34, 40.13], [-1.28, 5.68, 39.29], [-5.64, 10.71, 39.29], [-2.37, 10.7, 38.41], [-0.51, 9.83, 38.44], [-4.23, 11.59, 38.44], [1.45, 4.42, 37.55], [-0.41, 5.29, 37.6], [-6.51, 11.09, 37.6], [-0.71, 6.92, 36.78], [-5.1, 11.97, 36.77], [-5.1, 4.41, 35.82], [-3.24, 3.54, 35.94], [-3.67, 12.84, 35.95], [2.01, 5.67, 34.95], [0.16, 6.55, 35.11], [-5.95, 12.33, 35.0], [-1.38, 5.73, 34.25], [-5.5, 10.64, 34.28], [-2.39, 10.65, 33.01], [-0.39, 9.76, 33.31], [-4.28, 11.6, 33.38], [2.54, 6.93, 52.96], [0.65, 7.82, 52.75], [-5.39, 13.59, 52.76], [0.53, 9.37, 51.87], [-7.44, 7.01, 51.87], [-4.01, 6.93, 51.18], [-2.13, 6.04, 51.15], [-5.88, 7.83, 51.15], [-0.19, 0.64, 50.29], [1.23, 9.07, 50.17], [-8.14, 7.31, 50.17], [-0.21, 8.2, 49.38], [-4.53, 13.22, 49.38], [-4.55, 5.67, 48.6], [-2.7, 4.79, 48.55], [-6.4, 6.56, 48.56], [2.54, 6.93, 47.73], [0.67, 7.82, 47.7], [-5.41, 13.6, 47.71], [0.36, 9.45, 46.87], [-7.28, 6.94, 46.87], [-4.01, 6.93, 46.04], [-2.15, 6.05, 46.03], [-5.87, 7.82, 46.03], [-0.19, 0.64, 45.18], [1.22, 9.08, 45.18], [-8.14, 7.31, 45.18], [-0.19, 8.19, 44.34], [-4.55, 13.23, 44.34], [-4.55, 5.67, 43.51], [-2.69, 4.79, 43.5], [-6.41, 6.56, 43.5], [2.53, 6.93, 42.65], [0.68, 7.82, 42.66], [-5.42, 13.6, 42.66], [0.36, 9.45, 41.81], [-7.28, 6.94, 41.81], [-4.01, 6.93, 40.98], [-2.15, 6.05, 40.97], [-5.87, 7.82, 40.97], [-0.19, 0.64, 40.12], [1.22, 9.08, 40.13], [-8.14, 7.31, 40.13], [-0.19, 8.19, 39.29], [-4.55, 13.23, 39.29], [-4.55, 5.67, 38.42], [-2.69, 4.79, 38.43], [-6.41, 6.56, 38.45], [2.54, 6.94, 37.53], [0.69, 7.82, 37.61], [-5.42, 13.59, 37.59], [0.38, 9.45, 36.78], [-7.29, 6.93, 36.78], [-3.99, 6.93, 35.8], [-2.14, 6.06, 35.92], [-5.84, 7.81, 35.98], [-0.18, 0.64, 34.87], [1.23, 9.09, 35.03], [-8.13, 7.29, 35.04], [-0.28, 8.24, 34.34], [-4.4, 13.15, 34.27], [-4.57, 5.69, 33.17], [-2.64, 4.79, 33.34], [-6.51, 6.63, 33.35]], "largest_force_eV_per_A": 0.074}, "notes_on_the_results": {"warnings": ["In r²SCAN's narrower gaps the two crystals' bands overlap, so charge that passes between them may make the offsets too small."]}, "run_times": ["structure search with the learned potential PET-MAD and D3 (272 atoms): 1,009 s on 16 vCPUs (AMD EPYC).", "r²SCAN+rVV10 potentials and edges of a bulk crystal in our DFT code, 2 runs (8 to 10 atoms): 3 to 11 s each on 16 vCPUs (AMD EPYC).", "HSE06 band edges of a bulk crystal in our DFT code, 2 runs (8 to 10 atoms): 8 to 13 s each on 16 vCPUs (AMD EPYC).", "r²SCAN+rVV10 relaxation of a slab in our DFT code, 3 runs (80 to 272 atoms): 97 to 2,366 s each on 16 vCPUs (AMD EPYC, Intel Xeon).", "r²SCAN+rVV10 single point of a slab in our DFT code (272 atoms): 436 s on 60 vCPUs (AMD EPYC).", "r²SCAN+rVV10 single point of a slab in our DFT code, 2 runs (80 to 192 atoms): 79 to 140 s each on 16 vCPUs (AMD EPYC)."]}